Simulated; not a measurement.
{"formula": "Ba13Y6F43", "space_group": "R3", "property": "magnetic ground state among collinear orders", "method": {"name": "r²SCAN", "program": "dft", "known_error": "On oxides and halides that come out as metals without a U in our tests, it told rightly whether a magnet has a net moment or is an antiferromagnet in 25 of 44, and gave moments to 32 of 38 that have no magnetic order. Its competing phases and elements may have used any of our builds. Put on one zero, their energies agreed within 0.13 meV per atom in nine of ten, but about one magnetic run in fifty ended in another state."}, "caution": "Some of these results are doubtful; see the notes after them.", "structure": {"cell": {"a": 18.339, "c": 10.446}, "sites": [["Ba", "3a", 0, 0, 0], ["Ba", "9b", 0.0334, 0.2669, 0.3689], ["Ba", "9b", 0.0707, 0.5649, 0.6825], ["Ba", "9b", 0.1003, 0.6988, 0.3369], ["Ba", "9b", 0.1715, 0.4013, 0.6856], ["Y", "9b", 0.0149, 0.1354, 0.6891], ["Y", "9b", 0.1447, 0.1285, 0.3455], ["F", "3a", 0, 0, 0.5942], ["F", "9b", 0.0113, 0.0968, 0.3075], ["F", "9b", 0.0173, 0.1426, 0.9168], ["F", "9b", 0.0288, 0.2653, 0.6192], ["F", "9b", 0.0391, 0.2834, 0.1141], ["F", "9b", 0.0722, 0.8932, 0.5204], ["F", "9b", 0.0793, 0.5722, 0.9378], ["F", "9b", 0.0819, 0.5558, 0.4289], ["F", "9b", 0.0895, 0.7066, 0.5894], ["F", "9b", 0.0931, 0.6959, 0.0836], ["F", "9b", 0.1035, 0.0912, 0.7698], ["F", "9b", 0.1355, 0.1182, 0.1224], ["F", "9b", 0.1733, 0.4128, 0.4312], ["F", "9b", 0.1791, 0.0774, 0.5228], ["F", "9b", 0.1899, 0.4137, 0.9411]], "relaxed_in": "r²SCAN", "starting_structure": "a guess, made by putting other elements into another crystal's structure, and relaxing or resizing it with learned potentials"}, "values": {"magnetic_order": "none", "kind_of_order_is_decided_in_this_method": true, "net_moment_μB_per_formula_unit": 0.0}, "ground_state": {"method": "r²SCAN", "program": "dft", "energy_above_hull_meV_per_atom": 31}, "notes_on_the_results": {"notes": ["No lower state came from starting with parallel spins.", "The ground state's Fermi level lies about 0.2 eV above a gap of about 7.0 eV, with 1 electron between them for every 62 atoms. A functional without exact exchange, or a high symmetry, can spread out a carrier that the real crystal traps."]}}